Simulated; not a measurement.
{"material": "amorphous Ge₃₀Se₇₀", "family": "chalcogenide glasses", "design": {"Ge": 30, "As": 0, "Sb": 0, "Si": 0, "Ga": 0, "chalcogens": {"Se": 100}}, "nominal_atomic_percent": {"Ge": 30, "Se": 70.0}, "method": "One small cell of this glass, which a learned potential quenched from the melt. r²SCAN-D3 in the DFT code relaxed the atoms without spin, in a cell whose volume the potential had set, and HSE06 was run on the result. A gap lies between a cell's highest filled and lowest empty levels at Γ. The gap without tail states leaves about four orbitals per hundred atoms out of each band. The formation energy is from the elements' crystals, with no correction. The quench is many orders of magnitude faster than any real melt's, and the glass has no hydrogen or pores, so a deposited film may be denser or lighter. This composition may crystallise or unmix when it is really melted. In tests r²SCAN-D3 lowered the potential's resting cells by 20 to 75 meV/atom, so the potential's structures are approximate.", "check_against_measurements": "None of these values has been checked against measurements.", "atoms_in_the_cell": {"Ge": 24, "Se": 56}, "shows_crystalline_order": false, "formation_energy_ev_per_atom": -0.162, "r2scan_gap_ev": 1.21, "r2scan_gap_without_tail_states_ev": 1.918, "hse06_gap_ev": 1.685, "hse06_gap_without_tail_states_ev": 2.537, "relaxation": {"converged": true, "steps": 27, "energy_change_ev": -2.384, "largest_force_left_ev_per_angstrom": 0.021}, "structure_from_the_learned_potential": {"cubic_cell_side_angstrom": 13.798, "positions_angstrom": {"Ge": [[4.216, 11.336, 4.243], [10.549, 11.389, 6.429], [2.642, 0.062, 5.596], [6.771, 0.326, 10.355], [13.035, 3.124, 8.365], [11.125, 12.167, 2.904], [0.357, 1.166, 10.378], [0.152, 6.324, 7.268], [11.94, 6.321, 0.976], [6.04, 4.977, 6.739], [3.858, 4.27, 0.45], [10.841, 1.009, 9.785], [5.052, 8.303, 7.848], [12.191, 12.904, 13.23], [8.838, 6.65, 13.255], [7.595, 10.64, 8.832], [8.69, 12.62, 12.461], [1.961, 13.109, 13.019], [4.979, 2.149, 7.52], [0.948, 11.898, 3.911], [12.206, 8.816, 6.712], [7.275, 4.135, 1.89], [4.222, 7.345, 0.12], [8.829, 4.991, 4.458]], "Se": [[10.973, 6.087, 4.398], [7.104, 6.08, 3.229], [2.098, 6.286, 8.679], [10.401, 13.214, 4.909], [6.708, 0.57, 7.994], [8.101, 4.39, 13.469], [2.794, 8.99, 12.942], [10.861, 3.415, 9.217], [1.864, 1.107, 0.807], [6.83, 11.706, 10.968], [9.945, 7.537, 1.332], [2.786, 8.546, 8.619], [5.205, 4.132, 8.818], [4.979, 1.45, 11.44], [2.218, 11.466, 5.999], [4.754, 5.552, 12.436], [12.045, 7.169, 8.427], [5.036, 6.964, 5.9], [0.28, 11.501, 13.495], [13.146, 0.682, 8.214], [10.103, 9.198, 5.646], [6.459, 7.33, 9.519], [2.007, 13.371, 10.668], [2.587, 11.243, 2.368], [5.344, 0.168, 13.415], [13.686, 7.965, 1.005], [6.137, 8.556, 0.889], [12.692, 11.03, 7.393], [9.201, 12.259, 8.175], [8.664, 1.118, 11.657], [12.192, 4.826, 2.821], [8.419, 5.086, 6.803], [12.837, 10.58, 3.442], [8.79, 2.928, 3.298], [5.392, 3.129, 5.386], [0.705, 0.436, 4.26], [10.492, 6.559, 11.525], [2.763, 1.267, 7.627], [7.983, 12.533, 0.957], [3.207, 6.076, 1.849], [7.322, 8.431, 12.673], [0.225, 7.89, 5.493], [5.265, 2.843, 1.74], [0.917, 3.445, 10.014], [4.086, 11.999, 13.214], [5.815, 10.493, 7.275], [11.665, 0.184, 1.477], [13.593, 4.148, 6.334], [12.382, 1.242, 12.008], [2.062, 3.002, 13.235], [9.391, 10.864, 1.882], [0.95, 7.525, 12.764], [11.945, 5.124, 12.717], [8.502, 8.497, 9.275], [4.607, 0.003, 4.314], [10.69, 11.453, 12.065]]}}, "structure_relaxed_by_dft": {"cubic_cell_side_angstrom": 13.798, "positions_angstrom": {"Ge": [[4.332, 11.223, 4.219], [10.587, 11.178, 6.511], [2.664, 13.795, 5.572], [7.358, 0.804, 9.823], [12.484, 3.121, 8.749], [11.054, 11.947, 2.995], [0.149, 1.252, 10.591], [0.267, 6.122, 7.218], [11.965, 6.419, 0.828], [6.305, 4.82, 6.519], [3.699, 4.303, 0.357], [9.997, 1.154, 10.399], [5.267, 8.04, 8.071], [12.286, 13.03, 13.446], [8.836, 7.046, 13.229], [7.658, 10.688, 9.16], [8.808, 12.916, 12.814], [2.076, 13.172, 13.055], [5.048, 2.061, 7.201], [0.994, 11.754, 3.867], [12.454, 8.739, 6.794], [7.231, 4.349, 1.522], [3.978, 7.326, 13.605], [8.928, 4.818, 4.089]], "Se": [[11.113, 5.803, 4.236], [7.066, 6.039, 3.187], [2.446, 5.618, 8.021], [10.134, 12.898, 4.969], [6.596, 0.315, 7.533], [7.717, 4.963, 13.089], [2.587, 8.976, 12.62], [10.322, 3.511, 9.625], [1.957, 1.006, 1.013], [7.114, 12.231, 11.0], [9.87, 7.273, 1.534], [3.047, 7.7, 8.934], [5.592, 3.934, 8.632], [5.326, 1.573, 11.004], [2.316, 11.366, 5.932], [4.175, 5.475, 12.141], [12.721, 7.379, 8.722], [5.612, 7.06, 5.953], [0.341, 11.58, 13.436], [12.848, 0.757, 8.542], [10.242, 8.927, 5.888], [6.636, 7.214, 9.834], [2.088, 0.004, 10.777], [2.634, 11.072, 2.374], [5.279, 0.415, 13.045], [13.332, 8.341, 0.549], [5.87, 8.437, 0.793], [12.821, 11.016, 7.306], [9.408, 12.045, 8.385], [8.942, 1.428, 12.714], [12.463, 4.86, 2.586], [8.678, 4.627, 6.435], [12.86, 10.432, 3.392], [8.893, 2.999, 2.563], [5.31, 3.196, 5.116], [0.623, 0.259, 4.356], [10.494, 6.992, 11.524], [2.73, 1.435, 7.436], [7.934, 12.36, 1.185], [3.111, 6.193, 1.702], [7.386, 8.931, 12.891], [0.223, 7.655, 5.383], [5.333, 2.93, 1.398], [0.457, 3.576, 10.29], [4.198, 12.113, 12.92], [5.596, 10.432, 7.989], [11.663, 0.08, 1.788], [13.072, 4.038, 6.637], [12.53, 1.385, 12.482], [1.726, 3.029, 13.674], [9.376, 10.652, 1.837], [0.666, 7.689, 12.356], [11.71, 5.262, 12.569], [8.556, 8.509, 9.462], [4.624, 13.752, 4.338], [10.73, 11.657, 12.291]]}}, "run_times": ["a learned potential's quench at 0.5 K/ps in LAMMPS, 4 melts to a run, 4 runs (400 atoms): 4,397 to 7,446 s each on 4 vCPUs (AMD EPYC).", "a learned potential's quench of 6 small cells in LAMMPS (80 atoms): 200 s on 4 vCPUs (AMD EPYC).", "r²SCAN-D3 relaxation, 6 runs (80 atoms): 213 to 434 s each on 16 vCPUs (Intel Xeon).", "r²SCAN-D3 single point, 6 runs (80 atoms): 15 to 39 s each on 16 vCPUs (Intel Xeon).", "HSE06 single point, 6 runs (80 atoms): 63 to 118 s each on 16 vCPUs (Intel Xeon)."]}